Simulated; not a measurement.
{"formula": "CsRbAt2O6", "space_group": "Pm", "property": "Bader charges", "method": {"name": "r²SCAN, with Bader's analysis of the density", "program": "our DFT code", "known_error": "In our tests on over 100 crystals, our DFT code's and VASP's mean charges of an element differed by 0.01 e in the median, and by about 0.3 e at most, in perchlorates, where our DFT code's match a calculation with all the electrons."}, "notes": ["A Bader charge is not an oxidation state: in a salt it's usually smaller, and in an alloy it also counts how the atoms share the space.", "Our own script averages the atoms' charges, and gives any maximum of the density on a bond between two like atoms of a non-metal or metalloid to those atoms.", "The values leave out spin–orbit coupling.", "The remaining notes are on the crystal's structure and ground state.", "Nearly all the compounds of At from which the hull is built are copies of like elements' compounds, so a missing competing phase is likelier than usual.", "Spin–orbit coupling, left out unless a result names it, is strong in At. In our r²SCAN tests it raised four astatides' formation energies by 0.2 eV per At atom, lowered KAtF₄'s by as much, and narrowed the astatides' gaps by up to 0.9 eV.", "The gap in r²SCAN is typically 20 to 30% too narrow, by our tests.", "With spin–orbit coupling a gap in r²SCAN is usually too narrow, so it needn't be nearer the real one than the gap without."], "structure": {"cell": {"a": 4.498, "b": 6.427, "c": 6.428, "beta": 90.2}, "sites": [["Cs", "1a", 0, 0, 0], ["Rb", "1b", -0.0016, 0.5, 0.5039], ["At", "1a", 0.5155, 0, 0.5132], ["At", "1b", 0.4831, 0.5, 0.0158], ["O", "1a", 0.9482, 0, 0.4903], ["O", "1b", 0.0508, 0.5, 0.988], ["O", "2c", 0.4948, 0.2286, 0.7118], ["O", "2c", 0.5034, 0.277, 0.2197]], "relaxed_in": "r²SCAN", "starting_structure": "a guess, made by putting other elements into another crystal's structure, with its cell estimated from like compounds, by learned potentials and a fit to DFT's volumes"}, "values": {"mean_charges_e": {"Cs": 0.85, "Rb": 0.87, "At": 2.69, "O": -1.18}, "mean_basin_volumes_Å3": {"Cs": 30.7, "Rb": 24.9, "At": 16.4, "O": 16.2}}, "ground_state": {"method": "r²SCAN", "program": "our DFT code", "energy_above_hull_meV_per_atom": 4, "magnetic_order": "none"}, "run_times": {"this_property": ["Our DFT code, r²SCAN single point with Bader charges (10 atoms, 192 k-points): 47 s on 4 vCPUs (Intel Xeon)."]}}